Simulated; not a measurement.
{"series": "Ideal strengths of rock-salt NaCl", "what_changes": "the load", "about": "These values are gathered from the members' own records, and the series may have further members that aren't given here. A pair of members is compared in the methods that have both. The methods disagree on it if two put it in opposite orders, each by more than any stated margin, and it's otherwise too close to tell if one is within that margin. Signs are counted likewise. A percentage is null where the mean size is within the margin. Agreement between methods doesn't show that they're right.", "quantities": [{"quantity": "the peak stress, in GPa", "methods_and_checks": [{"for": ["tension along [1 0 0]", "tension along [1 1 0]", "tension along [1 1 1]"], "about": "The ideal strength is the first peak of the true stress against the engineering strain, along a path that keeps the cell's periodicity and the symmetry that the load leaves. It is an upper bound for a crystal with no defects, and real ones usually fail far below it. Each functional followed its own path in VASP 6.6.1 (a patched build), but any value of HSE06's is an estimate from a single point. On the cases calculated so far, the main method missed its check against published measurements, most of them taken from abstracts or at second hand: the limit in tension should be at least the strength of the best whiskers, nanowires and sheets, and was 2.4 times that at the median of 31 axes. But it was over 10% below in 5, mostly fcc metals along [1 1 0], whose measurements are themselves doubtful. Over all, the order was right in 84% of the pairs whose measurements differ by over 30%."}, {"for": ["shear on (0 0 1) along [1 1 0]", "shear on (1 1 0) along [1 -1 0]", "shear on (1 1 1) along [1 1 -2]"], "about": "The ideal strength is the first peak of the true stress against the engineering strain, along a path that keeps the cell's periodicity and the symmetry that the load leaves. It is an upper bound for a crystal with no defects, and real ones usually fail far below it. Each functional followed its own path in VASP 6.6.1 (a patched build), but any value of HSE06's is an estimate from a single point. On the cases calculated so far, the main method missed its check against published measurements, most of them taken from abstracts or at second hand: a crystal's lowest limit in shear differed from the stress at an indenter's first pop-in by 38% (1.9 GPa) at the median of 22 crystals, and was the higher in 12, and the order was right in 83% of the pairs whose measurements differ by over 30%."}], "members": [{"member": "tension along [1 0 0]", "note": "In r²SCAN the path becomes unstable at about 10.2% strain and 2.95 GPa, which is 91% of its highest stress, by a soft phonon at Γ. Beyond that the crystal would leave this path. It may fail there, or turn into a less symmetric form that carries more, which wasn't followed.", "r2SCAN": 3.23, "PBEsol": 2.83, "RPBE": 1.62, "HSE06": 2.55}, {"member": "tension along [1 1 0]", "note": "In r²SCAN the path becomes unstable at about 21.0% strain and 5.22 GPa, which is 91% of its highest stress, by a soft phonon at Γ. Beyond that the crystal would leave this path. It may fail there, or turn into a less symmetric form that carries more, which wasn't followed.", "r2SCAN": 5.75, "PBEsol": 5.23, "RPBE": 3.5, "HSE06": 4.93}, {"member": "tension along [1 1 1]", "note": "In r²SCAN the path becomes unstable at about 22.4% strain and 8.24 GPa, which is 65% of its highest stress, by a long elastic wave that runs along about (1, 0, 0) in x, y and z and moves the atoms along (0, 0, -1). Beyond that the crystal would leave this path. It may fail there, or turn into a less symmetric form that carries more, which wasn't followed.", "r2SCAN": 12.7, "PBEsol": 12.3, "RPBE": 9.64, "HSE06": 12.1}, {"member": "shear on (0 0 1) along [1 1 0]", "r2SCAN": 2.76, "PBEsol": 2.32, "RPBE": 2.18, "HSE06": 2.59}, {"member": "shear on (1 1 0) along [1 -1 0]", "note": "In r²SCAN the path becomes unstable at about 14.2% strain and 2.68 GPa, which is 87% of its highest stress, by a soft phonon at Γ. Beyond that the crystal would leave this path. It may fail there, or turn into a less symmetric form that carries more, which wasn't followed.", "r2SCAN": 3.06, "PBEsol": 2.68, "RPBE": 1.49, "HSE06": 2.46}, {"member": "shear on (1 1 1) along [1 1 -2]", "note": "In r²SCAN the path becomes unstable at about 25.4% strain and 4.35 GPa, which is 83% of its highest stress, by a soft phonon at Γ. Beyond that the crystal would leave this path. It may fail there, or turn into a less symmetric form that carries more, which wasn't followed.", "r2SCAN": 5.21, "PBEsol": 4.68, "RPBE": 2.96, "HSE06": 4.4}], "agreement": {"margin": 0.2, "all methods": {"on_each_member's_sign": {"agree": 6, "disagree": 0}, "on_each_pair's_order": {"agree": 12, "disagree": 2, "too_close_to_tell": 1}}, "PBEsol against r2SCAN": {"on_each_member's_sign": {"agree": 6, "disagree": 0}, "on_each_pair's_order": {"agree": 14, "disagree": 0, "too_close_to_tell": 1}, "mean_difference": -0.445, "mean_absolute_difference_as_percent_of_the_mean_size": 8.2, "mean_absolute_difference_in_changes_between_members_as_percent_of_their_mean_size": 1.9}, "RPBE against r2SCAN": {"on_each_member's_sign": {"agree": 6, "disagree": 0}, "on_each_pair's_order": {"agree": 12, "disagree": 2, "too_close_to_tell": 1}, "mean_difference": -1.89, "mean_absolute_difference_as_percent_of_the_mean_size": 34.6, "mean_absolute_difference_in_changes_between_members_as_percent_of_their_mean_size": 25.2}, "HSE06 against r2SCAN": {"on_each_member's_sign": {"agree": 6, "disagree": 0}, "on_each_pair's_order": {"agree": 12, "disagree": 0, "too_close_to_tell": 3}, "mean_difference": -0.613, "mean_absolute_difference_as_percent_of_the_mean_size": 11.3, "mean_absolute_difference_in_changes_between_members_as_percent_of_their_mean_size": 6.6}}}, {"quantity": "the strain at the peak, in per cent", "methods_and_checks": [{"for": ["tension along [1 0 0]", "tension along [1 1 0]", "tension along [1 1 1]"], "about": "The ideal strength is the first peak of the true stress against the engineering strain, along a path that keeps the cell's periodicity and the symmetry that the load leaves. It is an upper bound for a crystal with no defects, and real ones usually fail far below it. Each functional followed its own path in VASP 6.6.1 (a patched build), but any value of HSE06's is an estimate from a single point. On the cases calculated so far, the main method missed its check against published measurements, most of them taken from abstracts or at second hand: the limit in tension should be at least the strength of the best whiskers, nanowires and sheets, and was 2.4 times that at the median of 31 axes. But it was over 10% below in 5, mostly fcc metals along [1 1 0], whose measurements are themselves doubtful. Over all, the order was right in 84% of the pairs whose measurements differ by over 30%."}, {"for": ["shear on (0 0 1) along [1 1 0]", "shear on (1 1 0) along [1 -1 0]", "shear on (1 1 1) along [1 1 -2]"], "about": "The ideal strength is the first peak of the true stress against the engineering strain, along a path that keeps the cell's periodicity and the symmetry that the load leaves. It is an upper bound for a crystal with no defects, and real ones usually fail far below it. Each functional followed its own path in VASP 6.6.1 (a patched build), but any value of HSE06's is an estimate from a single point. On the cases calculated so far, the main method missed its check against published measurements, most of them taken from abstracts or at second hand: a crystal's lowest limit in shear differed from the stress at an indenter's first pop-in by 38% (1.9 GPa) at the median of 22 crystals, and was the higher in 12, and the order was right in 83% of the pairs whose measurements differ by over 30%."}], "members": [{"member": "tension along [1 0 0]", "note": "In r²SCAN the path becomes unstable at about 10.2% strain and 2.95 GPa, which is 91% of its highest stress, by a soft phonon at Γ. Beyond that the crystal would leave this path. It may fail there, or turn into a less symmetric form that carries more, which wasn't followed.", "r2SCAN": 16.2, "PBEsol": 15.0, "RPBE": 14.4}, {"member": "tension along [1 1 0]", "note": "In r²SCAN the path becomes unstable at about 21.0% strain and 5.22 GPa, which is 91% of its highest stress, by a soft phonon at Γ. Beyond that the crystal would leave this path. It may fail there, or turn into a less symmetric form that carries more, which wasn't followed.", "r2SCAN": 30.0, "PBEsol": 30.0, "RPBE": 25.0}, {"member": "tension along [1 1 1]", "note": "In r²SCAN the path becomes unstable at about 22.4% strain and 8.24 GPa, which is 65% of its highest stress, by a long elastic wave that runs along about (1, 0, 0) in x, y and z and moves the atoms along (0, 0, -1). Beyond that the crystal would leave this path. It may fail there, or turn into a less symmetric form that carries more, which wasn't followed.", "r2SCAN": 52.5, "PBEsol": 52.5, "RPBE": 47.5}, {"member": "shear on (0 0 1) along [1 1 0]", "r2SCAN": 31.5, "PBEsol": 31.5, "RPBE": 28.0}, {"member": "shear on (1 1 0) along [1 -1 0]", "note": "In r²SCAN the path becomes unstable at about 14.2% strain and 2.68 GPa, which is 87% of its highest stress, by a soft phonon at Γ. Beyond that the crystal would leave this path. It may fail there, or turn into a less symmetric form that carries more, which wasn't followed.", "r2SCAN": 21.0, "PBEsol": 21.0, "RPBE": 21.0}, {"member": "shear on (1 1 1) along [1 1 -2]", "note": "In r²SCAN the path becomes unstable at about 25.4% strain and 4.35 GPa, which is 83% of its highest stress, by a soft phonon at Γ. Beyond that the crystal would leave this path. It may fail there, or turn into a less symmetric form that carries more, which wasn't followed.", "r2SCAN": 42.0, "PBEsol": 42.0, "RPBE": 36.8}], "agreement": {"margin": 2.0, "all methods": {"on_each_member's_sign": {"agree": 6, "disagree": 0}, "on_each_pair's_order": {"agree": 14, "disagree": 0, "too_close_to_tell": 1}}, "PBEsol against r2SCAN": {"on_each_member's_sign": {"agree": 6, "disagree": 0}, "on_each_pair's_order": {"agree": 14, "disagree": 0, "too_close_to_tell": 1}, "mean_difference": -0.2, "mean_absolute_difference_as_percent_of_the_mean_size": 0.6, "mean_absolute_difference_in_changes_between_members_as_percent_of_their_mean_size": 2.4}, "RPBE against r2SCAN": {"on_each_member's_sign": {"agree": 6, "disagree": 0}, "on_each_pair's_order": {"agree": 14, "disagree": 0, "too_close_to_tell": 1}, "mean_difference": -3.42, "mean_absolute_difference_as_percent_of_the_mean_size": 10.6, "mean_absolute_difference_in_changes_between_members_as_percent_of_their_mean_size": 15.1}}}]}